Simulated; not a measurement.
{"material": "P2₁/m PbTi₃O₇(001) on F-43m BeS(111)B", "family": "junctions of semiconductors and insulators", "design": {"substrate": "BeS", "film": "PbTi3O7", "fit": 1}, "method": "One abrupt interface between two stoichiometric slabs in vacuum, at 0 K, with the film strained to the substrate. Indices are on the axes of each space group's standard setting. Each crystal was relaxed beforehand in r²SCAN+rVV10 in VASP. The learned potential PET-MAD ranked its faces and endings, and with D3 chose the arrangement, and but for magnetic metals and some other magnets set the film's thinning and inner displacements and each slab's far face, which DFT holds as they are. r²SCAN+rVV10 in our DFT code (PAW, 480 eV, dipole correction) relaxed up to 6 Å on each side of the interface, and the same atoms of each slab alone, for up to three pairs of endings. The values are those of the pair with the highest work of separation less the cost of its two cuts, which is the potential's less what the bare slabs gain in DFT. Band edges are those of the unstrained bulk crystals in HSE06, plus any spin–orbit shift from r²SCAN in VASP, lined up by the atoms' potentials in each slab's middle, and followed to the interface along any field there.", "check_against_measurements": {"summary": "The valence offsets were compared with published measurements on 103 pairs, whatever face was measured, and the conduction offsets on 40, many of them derived from measured gaps. They were 0.91 and 0.93 eV off (root mean square). Half of the valence offsets were within 0.38 eV, but 19 missed by over 1 eV, and the worst by 3.9 eV. Sorted afterwards, those with a face that is said to be made neutral by a partly filled plane, or with a warning of a field, did no better than predicting no change, and those with a gap of over 6 eV were about 1.2 eV off. The work and the dipole are unchecked. About a fifth of the library was added after this comparison: most of its magnets, ordered alloys and semimetals, every crystal of over 24 atoms, and those with Pr, Nd or a noble gas.", "properties": {"valence offset": {"bar": "missed, with a mean error in a change of 0.92 eV, against a bar of 0.35 and 1.76 for predicting no change", "least_change_taken_as_resolved": "0.95 eV"}, "conduction offset": {"bar": "missed, with a mean error in a change of 0.70 eV, against a bar of 0.35 and 1.42 for predicting no change", "least_change_taken_as_resolved": "0.95 eV"}}}, "known_limit": "Our DFT code often warns that a k-mesh, which is shifted off Γ, lacks the crystal's symmetry. For 107 bulk crystals with that warning, the HSE06 gaps were within 0.1 eV of VASP's. Its effect on the slabs is untested.", "warnings": ["Nothing tests how far the two crystals would react in time, or whether this interface could be grown. Other faces, endings or oxygen contents can give very different values."], "caution": "Some of these results are doubtful; see the notes after them.", "substrate": {"formula": "BeS", "space_group": "F-43m", "lattice_lengths_A": [4.865, 4.865, 4.865], "face": "(111)B", "cells_in_the_ending": 4, "outer_planes_before_relaxing": "Be, S₄ at 2.1 Å, Be₄ at 2.8 Å", "on_the_relaxed_bare_face": "each element's outermost atom lies at a depth of 0.0 Å for Be and 0.4 Å for S", "hse06_gap_eV": 4.08, "r2scan_rvv10_gap_without_spin_orbit_coupling_eV": 3.53, "spin_orbit_coupling_included": false, "bare_ionisation_energy_eV": 6.94, "bare_electron_affinity_eV": 2.86}, "film": {"formula": "PbTi3O7", "space_group": "P2_1/m", "lattice_lengths_A": [6.585, 3.808, 10.722], "face": "(001)", "cells_in_the_ending": 1, "outer_planes_before_relaxing": "PbO, TiO at 0.9 Å, O at 1.3 Å, O₂ at 2.5 Å", "on_the_relaxed_bare_face": "each element's outermost atom lies at a depth of 0.0 Å for O, 0.3 Å for Pb and 1.3 Å for Ti", "note": "The lattice lengths are the unstrained crystal's, and the bare levels the strained film's.", "hse06_gap_eV": 3.29, "r2scan_rvv10_gap_without_spin_orbit_coupling_eV": 2.32, "spin_orbit_coupling_included": true, "bare_ionisation_energy_eV": 6.2, "bare_electron_affinity_eV": 2.92}, "fit": "3 cells of PbTi₃O₇(001) on 8 of BeS(111)B, with [100] along [10-1], in 82.0 Å² and 260 atoms; the film is strained by +4.5% and +4.3% in the plane and −3.4% along its normal", "values": {"valence_offset_eV": -1.36, "conduction_offset_eV": -2.15, "work_of_separation_J_per_m2": 1.23, "shortest_distance_across_A": 1.54, "interface_dipole_eV": -2.09, "alignment": "staggered (type II), with the lower conduction edge in PbTi₃O₇ and the higher valence edge in BeS"}, "standard_errors": {}, "definitions": {"valence_offset_eV": "The film's valence edge less the substrate's.", "conduction_offset_eV": "The film's conduction edge less the substrate's.", "work_of_separation_J_per_m2": "The energy to part the interface into two relaxed slabs, with the film still strained.", "shortest_distance_across_A": "The shortest distance between an atom of the substrate and one of the film.", "interface_dipole_eV": "How far joining raises the film's levels against the substrate's, from where a common vacuum level puts them."}, "search": ["the learned potential PET-MAD, with D3's dispersion, relaxed 64 placings of 4 pairs of endings, and has a work of separation of 1.27 J/m² for this one", "BeS(111)B is made neutral by a partly filled outer plane, and ends, before relaxing and in 4 cells of its face, in Be, S₄ at 2.1 Å, Be₄ at 2.8 Å", "PbTi₃O₇ ends, before relaxing and in one cell of its face, in PbO, TiO at 0.9 Å, O at 1.3 Å, O₂ at 2.5 Å"], "other_endings": ["in the same DFT with PbTi₃O₇ ending in O, TiO at 0.8 Å, O at 1.0 Å, Ti at 1.6 Å, which ranks 0.31 J/m² behind: valence offset −1.73 eV, conduction offset −2.52 eV, dipole −1.63 eV and work of separation 0.91 J/m², with a bare ionisation energy of 7.05 eV for PbTi₃O₇ and O–Be nearest across (its joined cell's furthest atom, of Be, moved 0.86 Å; less sure, for a rearranged bare slab and the start of a reaction or of mixing)", "in the same DFT with BeS ending in S₃, Be₄ at 0.7 Å, S₄ at 2.8 Å, which ranks 1.07 J/m² behind: valence offset +0.05 eV, conduction offset −0.74 eV, dipole −1.72 eV and work of separation 0.60 J/m², with a bare ionisation energy of 7.97 eV for BeS and O–Be nearest across (its joined cell's furthest atom, of O, moved 2.38 Å; less sure, for a field in a slab, states deep in a bare slab's gap and a rearranged joined cell)"], "bonding": "shortest distance across 1.54 Å (O–Be, the film's atom first); contacts within 1.17 times their covalent radii and 0.7 Å of both atoms' shortest: O–Be 6.1 per nm² at 1.54–1.68 Å, Pb–S 3.7 per nm² at 2.64–2.84 Å, Ti–S 1.2 per nm² at 2.65 Å", "structure": {"cell_A": [[6.88, 0.0, 0.0], [0.0, 11.916, 0.0], [0.0, 0.0, 56.0]], "symbols": "Be Be Be S S S S Be Be Be Be S S S S Be Be Be Be S S S S Be Be Be Be S S S S Be Be Be Be S S S S Be Be Be Be S S S S Be Be Be Be S S S S Be Be Be Be S S S S Be Be Be Be S S S S Be Be Be Be S S S S Be Be Be Be S S S S Be Be Be Be S S S S Be Be Be Be S S S S Be Be Be Be S S S S Be Be Be Be S S S S Be Be Be Be S S S S Be O Ti O O Ti O O Ti O O Ti O O Pb Ti O O O O Ti Pb O O Ti O O Ti O O Ti O O Ti O O Pb Ti O O O O Ti Pb O O Ti O O Ti O O Ti O O Ti O O Pb Ti O O O O Ti Pb O O Ti O O Ti O O Ti O O Ti O O Pb Ti O O O O Ti Pb O O Ti O O Ti O O Ti O O Ti O O Pb Ti O O O O Ti Pb O O Ti O O Ti O O Ti O O Ti O O Pb Ti O O O O Ti Pb O", "substrate_atoms": 128, "positions_from_the_learned_potential_A": [[0.1, 3.92, 7.43], [1.72, 1.1, 7.43], [3.35, 3.92, 7.43], [3.5, 1.95, 7.52], [1.72, 5.04, 7.52], [6.82, 1.95, 7.52], [5.16, 4.97, 7.54], [1.72, 4.96, 9.62], [3.45, 1.98, 9.62], [5.16, 4.96, 9.71], [6.88, 1.98, 9.62], [5.16, 2.97, 10.35], [3.44, 5.96, 10.35], [1.72, 2.98, 10.36], [0.01, 5.96, 10.35], [0.0, -0.0, 12.45], [5.16, 2.98, 12.45], [3.44, -0.0, 12.45], [1.72, 2.98, 12.45], [0.0, 3.97, 13.15], [1.72, 0.99, 13.15], [3.44, 3.97, 13.15], [5.16, 0.99, 13.15], [1.72, 0.99, 15.26], [0.0, 3.97, 15.26], [5.16, 0.99, 15.26], [3.44, 3.97, 15.26], [1.72, 4.96, 15.96], [3.44, 1.99, 15.96], [5.16, 4.96, 15.96], [0.0, 1.99, 15.96], [3.44, 1.99, 18.07], [1.72, 4.96, 18.07], [0.0, 1.99, 18.07], [5.16, 4.96, 18.07], [0.0, -0.0, 18.77], [5.16, 2.98, 18.77], [3.44, -0.0, 18.77], [1.72, 2.98, 18.77], [5.16, 2.98, 20.88], [3.44, 5.96, 20.88], [1.72, 2.98, 20.88], [6.88, 5.96, 20.88], [1.72, 0.99, 21.58], [0.0, 3.97, 21.58], [5.16, 0.99, 21.58], [3.44, 3.97, 21.58], [0.01, 3.99, 23.68], [1.73, 0.98, 23.69], [3.44, 3.96, 23.67], [5.15, 1.0, 23.68], [3.43, 1.98, 24.38], [1.74, 4.96, 24.37], [0.01, 2.0, 24.34], [5.14, 4.97, 24.34], [1.78, 4.96, 26.5], [3.46, 1.95, 26.51], [5.11, 4.97, 26.43], [0.02, 2.0, 26.43], [5.18, 2.98, 27.11], [3.46, 5.93, 27.34], [1.74, 2.98, 27.19], [0.01, 5.99, 26.95], [1.12, 3.02, 29.27], [3.54, 9.88, 7.43], [5.16, 7.06, 7.43], [6.79, 9.88, 7.43], [0.06, 7.91, 7.52], [5.16, 11.0, 7.52], [3.38, 7.91, 7.52], [1.72, 10.92, 7.54], [5.16, 10.92, 9.62], [0.01, 7.94, 9.62], [1.72, 10.92, 9.71], [3.44, 7.94, 9.62], [1.72, 8.93, 10.35], [6.88, 0.0, 10.35], [5.16, 8.93, 10.36], [3.45, 11.92, 10.35], [3.44, 5.96, 12.45], [1.72, 8.94, 12.45], [0.0, 5.96, 12.45], [5.16, 8.94, 12.45], [3.44, 9.93, 13.15], [5.16, 6.95, 13.15], [6.88, 9.93, 13.15], [1.72, 6.95, 13.15], [5.16, 6.95, 15.26], [3.44, 9.93, 15.26], [1.72, 6.95, 15.26], [6.88, 9.93, 15.26], [5.16, 10.92, 15.96], [0.0, 7.94, 15.96], [1.72, 10.92, 15.96], [3.44, 7.94, 15.96], [6.88, 7.94, 18.07], [5.16, 10.92, 18.07], [3.44, 7.94, 18.07], [1.72, 10.92, 18.07], [3.44, 5.96, 18.77], [1.72, 8.94, 18.77], [0.0, 5.96, 18.77], [5.16, 8.94, 18.77], [1.72, 8.94, 20.88], [0.0, 11.92, 20.88], [5.16, 8.94, 20.88], [3.44, 11.92, 20.88], [5.16, 6.95, 21.58], [3.44, 9.93, 21.58], [1.72, 6.95, 21.58], [6.88, 9.93, 21.58], [3.43, 9.9, 23.68], [5.15, 6.97, 23.7], [0.01, 9.95, 23.68], [1.72, 6.95, 23.7], [0.01, 7.99, 24.37], [5.13, 10.91, 24.34], [3.43, 7.94, 24.44], [1.74, 10.91, 24.4], [5.1, 10.96, 26.42], [0.03, 8.0, 26.48], [1.8, 10.9, 26.54], [3.4, 7.88, 26.59], [1.73, 8.93, 27.39], [0.01, 11.89, 26.95], [5.14, 8.94, 27.21], [3.46, 0.01, 27.32], [5.08, 8.98, 29.29], [6.63, 1.07, 48.57], [4.89, 1.08, 48.01], [2.98, 1.07, 48.35], [4.86, 3.06, 47.76], [1.35, 1.06, 47.58], [1.19, 3.06, 47.16], [5.12, 1.08, 46.18], [4.99, 3.06, 45.88], [1.44, 1.08, 45.59], [3.41, 3.06, 45.18], [1.42, 2.99, 45.19], [6.37, 3.06, 44.61], [1.65, 3.02, 43.36], [3.43, 1.11, 43.14], [6.6, 3.12, 42.61], [6.82, 1.03, 42.36], [4.79, 2.99, 42.2], [2.58, 1.1, 40.97], [0.54, 3.06, 40.81], [0.77, 0.99, 40.56], [3.94, 3.02, 40.03], [5.71, 1.07, 39.8], [1.08, 1.06, 38.61], [5.96, 1.14, 38.02], [3.95, 1.07, 37.82], [6.04, 3.04, 37.67], [2.31, 1.0, 37.14], [2.07, 3.05, 36.74], [0.01, 1.06, 36.18], [6.65, 3.1, 35.78], [2.92, 1.06, 35.25], [5.01, 3.02, 35.09], [2.99, 2.97, 34.9], [1.01, 3.03, 34.31], [3.22, 3.03, 33.12], [4.86, 0.9, 32.93], [1.23, 3.04, 32.42], [1.49, 1.01, 32.17], [6.4, 3.05, 32.05], [3.98, 0.9, 30.68], [2.28, 3.02, 30.48], [2.14, 0.91, 30.46], [4.86, 3.02, 29.97], [0.57, 1.54, 29.57], [6.63, 5.04, 48.57], [4.89, 5.05, 48.01], [2.98, 5.04, 48.35], [4.86, 7.03, 47.76], [1.35, 5.03, 47.58], [1.19, 7.03, 47.16], [5.12, 5.05, 46.18], [4.99, 7.04, 45.88], [1.44, 5.05, 45.59], [3.41, 7.03, 45.18], [1.42, 6.96, 45.19], [6.37, 7.03, 44.61], [1.65, 6.99, 43.36], [3.43, 5.08, 43.14], [6.6, 7.09, 42.61], [6.82, 5.0, 42.36], [4.79, 6.96, 42.2], [2.58, 5.07, 40.97], [0.54, 7.03, 40.81], [0.77, 4.96, 40.56], [3.94, 6.99, 40.03], [5.71, 5.04, 39.8], [1.08, 5.03, 38.61], [5.96, 5.11, 38.02], [3.95, 5.05, 37.82], [6.04, 7.01, 37.67], [2.31, 4.97, 37.14], [2.07, 7.02, 36.74], [0.01, 5.03, 36.18], [6.65, 7.07, 35.78], [2.92, 5.03, 35.25], [5.01, 6.99, 35.09], [2.99, 6.94, 34.9], [1.01, 7.02, 34.33], [3.18, 7.01, 33.08], [4.87, 5.09, 32.93], [1.13, 7.07, 32.44], [1.5, 5.05, 32.15], [6.28, 6.94, 32.12], [3.99, 5.15, 30.68], [1.64, 7.01, 30.39], [2.16, 5.16, 30.44], [6.01, 6.3, 29.45], [0.59, 4.5, 29.56], [6.63, 9.01, 48.57], [4.89, 9.02, 48.01], [2.98, 9.01, 48.35], [4.86, 11.0, 47.76], [1.35, 9.0, 47.58], [1.19, 11.01, 47.16], [5.12, 9.02, 46.18], [4.99, 11.01, 45.88], [1.44, 9.02, 45.59], [3.41, 11.0, 45.18], [1.42, 10.93, 45.19], [6.37, 11.01, 44.61], [1.65, 10.96, 43.36], [3.43, 9.06, 43.14], [6.6, 11.06, 42.61], [6.82, 8.98, 42.36], [4.79, 10.93, 42.2], [2.58, 9.04, 40.97], [0.54, 11.01, 40.81], [0.77, 8.93, 40.56], [3.94, 10.96, 40.03], [5.71, 9.01, 39.8], [1.08, 9.0, 38.61], [5.96, 9.08, 38.02], [3.95, 9.02, 37.82], [6.04, 10.98, 37.67], [2.31, 8.94, 37.14], [2.07, 10.99, 36.74], [0.01, 9.0, 36.18], [6.65, 11.04, 35.78], [2.92, 9.01, 35.25], [5.01, 10.96, 35.09], [2.99, 10.92, 34.9], [1.01, 10.95, 34.33], [3.18, 10.96, 33.08], [4.58, 8.95, 32.3], [1.13, 10.89, 32.44], [1.44, 8.98, 32.02], [6.28, 11.02, 32.12], [3.79, 8.98, 30.1], [1.65, 10.96, 30.4], [1.59, 9.0, 30.05], [5.99, 11.66, 29.46], [6.63, 8.99, 29.8]], "relaxed_positions_A": [[0.1, 3.92, 7.43], [1.72, 1.1, 7.43], [3.35, 3.92, 7.43], [3.5, 1.95, 7.52], [1.72, 5.04, 7.52], [6.82, 1.95, 7.52], [5.16, 4.97, 7.54], [1.72, 4.96, 9.62], [3.45, 1.98, 9.62], [5.16, 4.96, 9.71], [6.88, 1.98, 9.62], [5.16, 2.97, 10.35], [3.44, 5.96, 10.35], [1.72, 2.98, 10.36], [0.01, 5.96, 10.35], [0.0, 0.0, 12.45], [5.16, 2.98, 12.45], [3.44, 0.0, 12.45], [1.72, 2.98, 12.45], [0.0, 3.97, 13.15], [1.72, 0.99, 13.15], [3.44, 3.97, 13.15], [5.16, 0.99, 13.15], [1.72, 0.99, 15.26], [0.0, 3.97, 15.26], [5.16, 0.99, 15.26], [3.44, 3.97, 15.26], [1.72, 4.96, 15.96], [3.44, 1.99, 15.96], [5.16, 4.96, 15.96], [0.0, 1.99, 15.96], [3.44, 1.99, 18.07], [1.72, 4.96, 18.07], [0.0, 1.99, 18.07], [5.16, 4.96, 18.07], [0.0, 0.0, 18.77], [5.16, 2.98, 18.77], [3.44, 0.0, 18.77], [1.72, 2.98, 18.77], [5.16, 2.98, 20.88], [3.44, 5.96, 20.88], [1.72, 2.98, 20.88], [6.88, 5.96, 20.88], [1.72, 0.99, 21.58], [0.0, 3.97, 21.58], [5.16, 0.99, 21.58], [3.44, 3.97, 21.58], [0.0, 3.98, 23.68], [1.73, 0.98, 23.69], [3.43, 3.96, 23.67], [5.15, 1.0, 23.68], [3.43, 1.98, 24.39], [1.74, 4.97, 24.38], [0.0, 2.0, 24.35], [5.14, 4.97, 24.35], [1.79, 4.96, 26.5], [3.45, 1.95, 26.51], [5.11, 4.98, 26.43], [0.02, 2.01, 26.44], [5.17, 2.99, 27.14], [3.45, 5.93, 27.35], [1.73, 2.99, 27.21], [0.01, 5.99, 26.97], [1.14, 3.01, 29.3], [3.54, 9.88, 7.43], [5.16, 7.06, 7.43], [6.79, 9.88, 7.43], [0.06, 7.91, 7.52], [5.16, 11.0, 7.52], [3.38, 7.91, 7.52], [1.72, 10.92, 7.54], [5.16, 10.92, 9.62], [0.01, 7.94, 9.62], [1.72, 10.92, 9.71], [3.44, 7.94, 9.62], [1.72, 8.93, 10.35], [6.88, 0.0, 10.35], [5.16, 8.93, 10.36], [3.45, 11.92, 10.35], [3.44, 5.96, 12.45], [1.72, 8.94, 12.45], [0.0, 5.96, 12.45], [5.16, 8.94, 12.45], [3.44, 9.93, 13.15], [5.16, 6.95, 13.15], [6.88, 9.93, 13.15], [1.72, 6.95, 13.15], [5.16, 6.95, 15.26], [3.44, 9.93, 15.26], [1.72, 6.95, 15.26], [6.88, 9.93, 15.26], [5.16, 10.92, 15.96], [0.0, 7.94, 15.96], [1.72, 10.92, 15.96], [3.44, 7.94, 15.96], [6.88, 7.94, 18.07], [5.16, 10.92, 18.07], [3.44, 7.94, 18.07], [1.72, 10.92, 18.07], [3.44, 5.96, 18.77], [1.72, 8.94, 18.77], [0.0, 5.96, 18.77], [5.16, 8.94, 18.77], [1.72, 8.94, 20.88], [0.0, 11.92, 20.88], [5.16, 8.94, 20.88], [3.44, 11.92, 20.88], [5.16, 6.95, 21.58], [3.44, 9.93, 21.58], [1.72, 6.95, 21.58], [6.88, 9.93, 21.58], [3.43, 9.91, 23.68], [5.15, 6.97, 23.7], [0.01, 9.95, 23.68], [1.73, 6.95, 23.69], [0.01, 7.99, 24.38], [5.13, 10.92, 24.34], [3.43, 7.94, 24.45], [1.74, 10.91, 24.41], [5.1, 10.97, 26.41], [0.03, 8.0, 26.48], [1.8, 10.91, 26.55], [3.4, 7.89, 26.6], [1.73, 8.93, 27.41], [0.01, 11.9, 26.98], [5.14, 8.95, 27.22], [3.46, 0.02, 27.33], [5.07, 8.98, 29.3], [6.65, 1.07, 48.61], [4.9, 1.07, 48.05], [3.0, 1.06, 48.39], [4.87, 3.06, 47.8], [1.37, 1.06, 47.61], [1.21, 3.06, 47.2], [5.13, 1.07, 46.22], [5.01, 3.06, 45.91], [1.46, 1.08, 45.63], [3.42, 3.05, 45.22], [1.43, 2.98, 45.23], [6.38, 3.06, 44.65], [1.66, 3.01, 43.4], [3.44, 1.11, 43.18], [6.61, 3.12, 42.64], [6.84, 1.03, 42.39], [4.8, 2.99, 42.23], [2.59, 1.1, 41.01], [0.55, 3.06, 40.85], [0.78, 0.98, 40.59], [3.96, 3.02, 40.07], [5.73, 1.07, 39.84], [1.09, 1.05, 38.65], [5.97, 1.13, 38.05], [3.96, 1.07, 37.86], [6.05, 3.03, 37.7], [2.32, 1.0, 37.17], [2.08, 3.04, 36.78], [0.02, 1.05, 36.22], [6.66, 3.1, 35.81], [2.93, 1.06, 35.28], [5.02, 3.02, 35.12], [3.0, 2.97, 34.93], [1.03, 3.03, 34.36], [3.23, 3.02, 33.16], [4.87, 0.91, 32.91], [1.24, 3.03, 32.45], [1.5, 0.99, 32.2], [6.41, 3.03, 32.11], [3.98, 0.89, 30.7], [2.29, 3.02, 30.52], [2.14, 0.89, 30.49], [4.91, 3.01, 29.97], [0.57, 1.55, 29.61], [6.65, 5.04, 48.61], [4.9, 5.05, 48.05], [3.0, 5.04, 48.39], [4.87, 7.03, 47.8], [1.37, 5.03, 47.61], [1.21, 7.03, 47.2], [5.13, 5.04, 46.22], [5.01, 7.03, 45.91], [1.46, 5.05, 45.63], [3.42, 7.02, 45.22], [1.43, 6.96, 45.23], [6.38, 7.03, 44.65], [1.66, 6.99, 43.4], [3.44, 5.08, 43.18], [6.61, 7.09, 42.64], [6.84, 5.0, 42.39], [4.8, 6.96, 42.23], [2.59, 5.07, 41.01], [0.55, 7.03, 40.85], [0.78, 4.96, 40.59], [3.96, 6.99, 40.07], [5.73, 5.04, 39.84], [1.09, 5.03, 38.65], [5.97, 5.11, 38.05], [3.96, 5.04, 37.86], [6.05, 7.01, 37.7], [2.32, 4.97, 37.17], [2.08, 7.01, 36.78], [0.02, 5.03, 36.22], [6.66, 7.07, 35.81], [2.93, 5.03, 35.28], [5.02, 6.99, 35.12], [3.0, 6.94, 34.93], [1.03, 7.02, 34.38], [3.19, 6.99, 33.13], [4.88, 5.09, 32.91], [1.14, 7.07, 32.47], [1.51, 5.04, 32.19], [6.29, 6.95, 32.18], [3.98, 5.14, 30.71], [1.63, 7.0, 30.42], [2.15, 5.15, 30.47], [6.02, 6.3, 29.45], [0.58, 4.48, 29.6], [6.65, 9.01, 48.61], [4.9, 9.02, 48.05], [3.0, 9.01, 48.39], [4.87, 11.0, 47.8], [1.37, 9.0, 47.61], [1.21, 11.0, 47.2], [5.13, 9.02, 46.22], [5.01, 11.0, 45.91], [1.46, 9.02, 45.63], [3.42, 11.0, 45.22], [1.43, 10.93, 45.23], [6.38, 11.0, 44.65], [1.66, 10.96, 43.4], [3.44, 9.05, 43.18], [6.61, 11.06, 42.64], [6.84, 8.97, 42.39], [4.8, 10.93, 42.23], [2.59, 9.04, 41.01], [0.55, 11.0, 40.85], [0.78, 8.93, 40.59], [3.96, 10.96, 40.07], [5.73, 9.01, 39.84], [1.09, 9.0, 38.65], [5.97, 9.08, 38.05], [3.96, 9.02, 37.86], [6.05, 10.98, 37.7], [2.32, 8.94, 37.17], [2.08, 10.99, 36.78], [0.02, 9.0, 36.22], [6.66, 11.04, 35.81], [2.93, 9.0, 35.28], [5.02, 10.96, 35.12], [3.0, 10.91, 34.93], [1.03, 10.95, 34.38], [3.19, 10.95, 33.12], [4.57, 8.95, 32.29], [1.13, 10.88, 32.47], [1.47, 8.97, 32.06], [6.29, 11.0, 32.18], [3.76, 8.97, 30.11], [1.63, 10.95, 30.43], [1.6, 8.98, 30.06], [6.01, 11.64, 29.47], [6.62, 8.98, 29.83]], "largest_force_eV_per_A": 0.068}, "notes_on_the_results": {"warnings": ["BeS's bare levels, and so the dipole, are those of its partly filled plane, and may be far from a real surface's. So may the line-up, where the crystals hardly bond.", "The slab of PbTi₃O₇ carries a field, by which its levels are put 0.23 eV lower at the interface than in its middle. The values are less sure for that.", "In the slab of PbTi₃O₇, the elements' potentials have shifted from the bulk's by amounts that differ by 0.27 eV, and their mean places its edges.", "Alone, the slab of BeS has rearranged, moving an atom of Be by 2.6 Å. Its bare levels are that slab's, and the work is measured against it."]}, "run_times": ["structure search with the learned potential PET-MAD and D3 (260 atoms): 1,021 s on 16 vCPUs (AMD EPYC).", "r²SCAN+rVV10 potentials and edges of a bulk crystal in our DFT code, 2 runs (2 to 22 atoms): 4 to 18 s each on 16 vCPUs (AMD EPYC).", "HSE06 band edges of a bulk crystal in our DFT code (2 atoms): 6 s on 16 vCPUs (AMD EPYC).", "HSE06 band edges of a bulk crystal in our DFT code (22 atoms): 10 s on 60 vCPUs (AMD EPYC).", "r²SCAN+rVV10 relaxation of a slab in our DFT code, 7 runs (128 to 260 atoms): 90 to 670 s each on 16 vCPUs (AMD EPYC).", "r²SCAN+rVV10 single point of a slab in our DFT code, 7 runs (128 to 260 atoms): 56 to 595 s each on 16 vCPUs (AMD EPYC, Intel Xeon)."]}